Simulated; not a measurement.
{"series": "O at the grain boundaries of Ir (fcc)", "what_changes": "the boundary", "about": "These values are gathered from the members' own records, and the series may have further members that aren't given here. A pair of members is compared in the methods that have both. The methods disagree on it if two put it in opposite orders, each by more than any stated margin, and it's otherwise too close to tell if one is within that margin. Signs are counted likewise. A percentage is null where the mean size is within the margin. Agreement between methods doesn't show that they're right.", "quantities": [{"quantity": "segregation energy, in eV: the guest's lowest form at the boundary less its lowest in the bulk, so negative where it's bound", "methods_and_checks": ["r²SCAN relaxations, from a learned potential's search, with the other methods as single points on those structures, scaled to their own lattices. They're at 0 K, with one guest in a small periodic cell. In our tests on 14 cases in metals, twice the area moved the lowest segregation energy by 0.04 eV on average (6% of the mean size, and at most 0.20 eV), and the change in the work of separation by 0.05 eV on average (5% of the mean size, and at most 0.39 eV). Harder searches on other potentials found a form over 0.05 eV lower, in the bulk or at the boundary, in none of 40 random cases, and on the faces in 1 of 40. This sort missed its lab check, of segregation energies in metals. Differences between guests' enthalpies in one metal were off by 0.43 eV, or 139% of their measured size. The median of three of our higher-energy boundaries stood for a polycrystal. Ours is the lowest site's energy at 0 K, while a measurement is made hot, and averages over many sites."], "members": [{"member": "Σ3 (111)[1-10] symmetric tilt boundary", "r²SCAN": -0.19, "PBEsol": -0.16, "RPBE": -0.15}, {"member": "Σ11 (113)[1-10] symmetric tilt boundary", "r²SCAN": -0.61, "PBEsol": -0.71, "RPBE": -0.64}, {"member": "Σ3 (112)[1-10] symmetric tilt boundary", "r²SCAN": -0.66, "PBEsol": -0.87, "RPBE": -0.58}, {"member": "Σ9 (221)[1-10] symmetric tilt boundary", "r²SCAN": -0.85, "PBEsol": -0.98, "RPBE": -0.86}, {"member": "Σ5 (001) twist boundary", "r²SCAN": -1.39, "PBEsol": -1.49, "RPBE": -1.33}, {"member": "Σ7 (321)[-111] symmetric tilt boundary", "r²SCAN": -1.12, "PBEsol": -1.32, "RPBE": -1.14}, {"member": "Σ9 (114)[1-10] symmetric tilt boundary", "r²SCAN": -1.52, "PBEsol": -1.55, "RPBE": -1.37}, {"member": "Σ5 (210)[001] symmetric tilt boundary", "r²SCAN": -1.36, "PBEsol": -1.55, "RPBE": -1.24}, {"member": "Σ5 (310)[001] symmetric tilt boundary", "r²SCAN": -1.51, "PBEsol": -1.67, "RPBE": -1.41}], "agreement": {"margin": 0.05, "all methods": {"on_each_member's_sign": {"agree": 9, "disagree": 0}, "on_each_pair's_order": {"agree": 31, "disagree": 2, "too_close_to_tell": 3}}, "PBEsol against r²SCAN": {"on_each_member's_sign": {"agree": 9, "disagree": 0}, "on_each_pair's_order": {"agree": 32, "disagree": 0, "too_close_to_tell": 4}, "mean_difference": -0.121, "mean_absolute_difference_as_percent_of_the_mean_size": 12.5, "mean_absolute_difference_in_changes_between_members_as_percent_of_their_mean_size": 17.1}, "RPBE against r²SCAN": {"on_each_member's_sign": {"agree": 9, "disagree": 0}, "on_each_pair's_order": {"agree": 32, "disagree": 0, "too_close_to_tell": 4}, "mean_difference": 0.0544, "mean_absolute_difference_as_percent_of_the_mean_size": 6.6, "mean_absolute_difference_in_changes_between_members_as_percent_of_their_mean_size": 14.0}}}, {"quantity": "change in the ideal work of separation, in eV for each guest, when the boundary is parted into two free faces, with the guest in its lowest form on or just under either face", "methods_and_checks": ["r²SCAN relaxations, from a learned potential's search, with the other methods as single points on those structures, scaled to their own lattices. They're at 0 K, with one guest in a small periodic cell. In our tests on 14 cases in metals, twice the area moved the lowest segregation energy by 0.04 eV on average (6% of the mean size, and at most 0.20 eV), and the change in the work of separation by 0.05 eV on average (5% of the mean size, and at most 0.39 eV). Harder searches on other potentials found a form over 0.05 eV lower, in the bulk or at the boundary, in none of 40 random cases, and on the faces in 1 of 40. This sort passed its lab check, of the sign of a guest's effect on cohesion in metals. Most of those measurements are loose, and the size of the change is unchecked."], "members": [{"member": "Σ3 (111)[1-10] symmetric tilt boundary", "r²SCAN": -3.55, "PBEsol": -3.91, "RPBE": -3.54}, {"member": "Σ11 (113)[1-10] symmetric tilt boundary", "r²SCAN": -3.75, "PBEsol": -3.99, "RPBE": -3.73}, {"member": "Σ3 (112)[1-10] symmetric tilt boundary", "r²SCAN": -3.78, "PBEsol": -3.88, "RPBE": -3.86}, {"member": "Σ9 (221)[1-10] symmetric tilt boundary", "r²SCAN": -3.46, "PBEsol": -3.68, "RPBE": -3.47}, {"member": "Σ5 (001) twist boundary", "r²SCAN": -2.51, "PBEsol": -2.7, "RPBE": -2.57}, {"member": "Σ7 (321)[-111] symmetric tilt boundary", "r²SCAN": -3.26, "PBEsol": -3.38, "RPBE": -3.25}, {"member": "Σ9 (114)[1-10] symmetric tilt boundary", "note": "The parted cell's thin grains or its second boundary changed as it relaxed. ", "r²SCAN": -2.53, "PBEsol": -2.82, "RPBE": -2.61}, {"member": "Σ5 (210)[001] symmetric tilt boundary", "note": "A form on the faces that relaxed about 0.3 eV lower isn't counted, since in it the guest and another defect lie apart. So its faces are metastable, and the value of a guest that disturbs them is unsure by up to about 0.5 eV.", "r²SCAN": -2.82, "PBEsol": -2.95, "RPBE": -2.85}, {"member": "Σ5 (310)[001] symmetric tilt boundary", "r²SCAN": -2.75, "PBEsol": -2.91, "RPBE": -2.89}], "agreement": {"margin": 0.05, "all methods": {"on_each_member's_sign": {"agree": 9, "disagree": 0}, "on_each_pair's_order": {"agree": 32, "disagree": 1, "too_close_to_tell": 3}}, "PBEsol against r²SCAN": {"on_each_member's_sign": {"agree": 9, "disagree": 0}, "on_each_pair's_order": {"agree": 32, "disagree": 0, "too_close_to_tell": 4}, "mean_difference": -0.201, "mean_absolute_difference_as_percent_of_the_mean_size": 6.4, "mean_absolute_difference_in_changes_between_members_as_percent_of_their_mean_size": 16.7}, "RPBE against r²SCAN": {"on_each_member's_sign": {"agree": 9, "disagree": 0}, "on_each_pair's_order": {"agree": 33, "disagree": 0, "too_close_to_tell": 3}, "mean_difference": -0.04, "mean_absolute_difference_as_percent_of_the_mean_size": 1.5, "mean_absolute_difference_in_changes_between_members_as_percent_of_their_mean_size": 10.4}}}]}